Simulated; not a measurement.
{"reaction": "Ru(dmbd)(CO)2 + SiH2Cl2 → RuH(SiHCl2)(dmbd)(CO)2", "what": "Oxidative addition in the gas: the metal inserts into the Si–H bond of SiH2Cl2.", "abbreviations": {"dmbd": "2,3-dimethylbutadiene, C6H10"}, "about": "One reaction of two uncharged molecules in the gas. The first is a precursor for atomic layer or chemical vapour deposition, a fragment of one or the product of its earlier exchanges, and the other a co-reactant, etchant, by-product or radical that it may meet. Such reactions run where doses overlap, and are only analogues of those on a surface. The reaction was listed by rule, so the same pair may react faster in another way, and its molecules may never have been made. Each is taken as a monomer, though some, such as BH3 and many of Al's, dimerise. Formulas show which atoms are joined, and no multiple bonds.", "method": {"program": "PySCF 2.15.1, in Gaussian basis sets with density fitting. Elements beyond Kr have scalar-relativistic core potentials, and lighter ones no relativity.", "search": "The learned potential OrbMol-v2 searched each molecule's shapes, conformers and spins. It sought the path from random guesses with the bonds half made, and by drawing the free molecules together, and followed each saddle down on both sides. Isomers of one complex are taken to interconvert freely.", "structures": "The lowest few forms of each molecule and the lowest path's saddles were relaxed in ωB97X-D3(BJ), in def2-TZVP with def2-SVP on C and H. So were that path's intermediates, and the reactants' complex and the deepest one where the potential binds them by over 34 kJ/mol, in one whole spin. That functional also gave the harmonic vibrations (by finite differences), the dipoles, the Mayer bond orders and the Hirshfeld charges, whose free atoms are spherical, spin-restricted Hartree–Fock ones.", "energies": "Single points on those structures in def2-TZVPD, with no counterpoise correction. ωB97M-V is the main method, and each molecule has the spin that is lowest in it. Open shells are unrestricted, and so is a singlet saddle, pair's complex or molecule with a partly filled d shell, where ωB97X-D3(BJ) finds that lower. Those states were tested for stability only in that functional, from which the others start. The d⁰ molecules of Cr, Ru and Os were tested too, unless a doubt says otherwise, but are taken as open shells only where all four functionals prefer that by 8 kJ/mol or more, since exact exchange favours it. Other singlet molecules are restricted and untested. r²SCAN has no exact exchange, and usually puts barriers too low. Spin–orbit coupling is left out, but for the levels of free O, OH and halogen atoms, which are from separate first-order PBE0 runs in our DFT code.", "thermal_terms": "Ideal gases at 1 bar, of rigid rotors with unscaled harmonic vibrations, each in one conformer. The entropy of modes under about 100 cm⁻¹ is damped by Grimme's formula. All the methods share these terms.", "rates": "Transition-state theory from the free reactants over each saddle, with Eckart's tunnelling. That is in series with their meeting, as hard spheres 5 Å across, and with the products' parting, by detailed balance with such a meeting (or for a single product, with its falling apart at kT/h). They're forward rates, in the limit of high pressure, with any complex in a steady state. An error of 10 kJ/mol changes one eightfold at 300 °C. The shared entropies' error can be tenfold too, and isn't in the spread."}, "known_errors": ["Against measurements on small molecules, ωB97M-V missed three of our five marks. Its reaction enthalpies are off by 7 kJ/mol on average (8%) in 27 cases with no transition metal, which passed, and by 20 (24%) in 14 with one, which missed. Its 16 rates of abstraction are off threefold on average, which passed. Its 12 other rates are off twentyfold, and their changes between like cases by 106%, which missed. The worst are its only two of transition metals: Ti(NMe2)4 with NH3 is ten million times too slow, for no known reason, and Fe(CO)4 with H2, which changes spin, 20,000 times too fast. Its 20 activation energies are off by 7 kJ/mol (42%), which missed. In that order CCSD(T), which lacks that Ti case, is off by 6%, 16%, elevenfold, eightfold and 21%. Four more cases have no calculated rate. Nearly all the rates are of silanes and germanes, and none is of Mo, W, Ru, Rh or Ir, nor of an exchange between centres, a silylation, an addition to an oxo or a transfer of O.", "In 47 random cases with a rate, most of them small, a separate search from other random starts gave one over ten times higher in 1 (2%), by 300,000 times, and over ten times lower in 2.", "DFT refines only the potential's lowest saddle for a stage, unless that fails. "], "molecules": {"Ru(dmbd)(CO)2": {"spin": "singlet", "charges_e": ["Ru +0.30"], "dipole_D": 3.22, "symmetry_number": 1}, "SiH2Cl2": {"spin": "singlet", "reacting_bonds": ["Si–H 1.47 Å, order 0.94"], "charges_e": ["Si +0.35"], "dipole_D": 1.23, "symmetry_number": 2}, "RuH(SiHCl2)(dmbd)(CO)2": {"spin": "singlet", "reacting_bonds": ["Ru–Si 2.37 Å, order 0.74", "Ru–H 1.63 Å, order 0.59"], "charges_e": ["Ru +0.25"], "dipole_D": 5.52, "symmetry_number": 1}}, "the_parted_bond_in_the_product": "Si–H 1.90 Å, order 0.31", "reaction_enthalpy_at_298_K_kJ_mol": {"ωB97M-V": -134.2, "PW6B95-D3(BJ)": -118.2, "PBE0-D3(BJ)": -132.1, "r²SCAN-D4": -123.8, "range": "16.0 kJ/mol, 13% of their mean size", "signs": "agree"}, "of_which_zero_point_kJ_mol": 5.9, "reaction_entropy_at_298_K_J_mol_K": -188.2, "ωB97M-V_reaction_free_energy_at_1_bar_kJ_mol": {"100 °C": -63.4, "200 °C": -43.9, "300 °C": -24.6, "400 °C": -5.4}, "paths": [{"whole_spin": "singlet", "tries": 80, "path": "The lowest found. A lower one may exist.", "stages": [{"no_barrier": "On the potential the free reactants can fall together into the product with no barrier. ωB97X-D3(BJ) single points at 18 places on that approach, from +5 to -151 kJ/mol over those molecules in their lowest spins, show none over 4 kJ/mol, though one between two of them wouldn't show, and that functional and basis tend to bind more than ωB97M-V does."}], "lowest_complexes_found": [{"what": "the reactants' complex", "enthalpy_over_the_free_reactants_at_298_K_kJ_mol": {"ωB97M-V": -58.6, "PW6B95-D3(BJ)": -53.3, "PBE0-D3(BJ)": -56.8, "r²SCAN-D4": -54.2, "range": "5.3 kJ/mol, 10% of their mean size", "signs": "agree"}, "entropy_at_298_K_J_mol_K": -177.6, "parting": ["Si–H 1.47 Å, order 0.95"], "forming": ["Ru–Si 3.29 Å, order 0.08", "Ru–H 3.39 Å, order 0.00"], "other_bonds_between_the_two": ["Ru–Cl 2.55 Å, order 0.35"], "charge_on_the_first_reactants_atoms_e": -0.08}]}], "rates": {"no_saddle": "The methods enter only by the reaction's free energy, so their agreement says nothing of the rate's error.", "°C": [100, 200, 300, 400], "log10_rate_constant_cm3_per_molecule_and_s": {"hard spheres": [-9.6, -9.5, -9.5, -9.5]}, "ωB97M-V_log10_chance_per_collision": [0.0, 0.0, 0.0, 0.0], "ωB97M-V_limited_at_300_°C_by": "the reactants' meeting, so this is only a ceiling, and the need to line up can make the real rate far lower"}, "doubts": ["A single product has to lose its energy in collisions, so at a reactor's low pressure the rate can be far lower, or the product may fall apart in another way."], "notes_on_the_results": {"doubts": ["In the product the parted bond is only 0.43 Å longer than it was, so some of it remains, as a bridge or as in a σ complex."]}, "run_times": ["search over shapes, conformers and spins, with the learned potential OrbMol-v2, 2 runs (5 to 21 atoms): 13 to 119 s each on 4 vCPUs (AMD EPYC, Intel Xeon).", "ωB97X-D3(BJ) relaxations and vibrations, and single points in four functionals, in PySCF (21 atoms): 2,797 s on 8 vCPUs (AMD EPYC).", "ωB97X-D3(BJ) relaxations and vibrations, and single points in four functionals, in PySCF (5 atoms): 66 s on 4 vCPUs (AMD EPYC).", "search over shapes, conformers and spins, with the learned potential OrbMol-v2 (26 atoms): 177 s on 16 vCPUs (Intel Xeon).", "ωB97X-D3(BJ) relaxations and vibrations, and single points in four functionals, in PySCF (26 atoms): 7,543 s on 16 vCPUs (AMD EPYC).", "search for a reaction's path, with the learned potential OrbMol-v2 (26 atoms): 1,006 s on 16 vCPUs (AMD EPYC).", "ωB97X-D3(BJ) single points along a path, in PySCF (26 atoms): 1,792 s on 16 vCPUs (Intel Xeon).", "ωB97X-D3(BJ) relaxation of a complex, its vibrations, and single points in four functionals, in PySCF (26 atoms): 4,648 s on 16 vCPUs (AMD EPYC)."]}